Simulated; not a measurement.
{"material": "P4mm BaTiO₃(110) on R-3m SrZrN₂(10-14)", "family": "junctions of semiconductors and insulators", "design": {"substrate": "SrZrN2", "film": "BaTiO3", "fit": 1}, "method": "One abrupt interface between two stoichiometric slabs in vacuum, at 0 K, with the film strained to the substrate. Indices are on the axes of each space group's standard setting. Each crystal was relaxed beforehand in r²SCAN+rVV10 in VASP. The learned potential PET-MAD ranked its faces and endings, and with D3 chose the arrangement, and but for magnetic metals and some other magnets set the film's thinning and inner displacements and each slab's far face, which DFT holds as they are. r²SCAN+rVV10 in our DFT code (PAW, 480 eV, dipole correction) relaxed up to 6 Å on each side of the interface, and the same atoms of each slab alone, for up to three pairs of endings. The values are those of the pair with the highest work of separation less the cost of its two cuts, which is the potential's less what the bare slabs gain in DFT. Band edges are those of the unstrained bulk crystals in HSE06, plus any spin–orbit shift from r²SCAN in VASP, lined up by the atoms' potentials in each slab's middle, and followed to the interface along any field there.", "check_against_measurements": {"summary": "The valence offsets were compared with published measurements on 103 pairs, whatever face was measured, and the conduction offsets on 40, many of them derived from measured gaps. They were 0.91 and 0.93 eV off (root mean square). Half of the valence offsets were within 0.38 eV, but 19 missed by over 1 eV, and the worst by 3.9 eV. Sorted afterwards, those with a face that is said to be made neutral by a partly filled plane, or with a warning of a field, did no better than predicting no change, and those with a gap of over 6 eV were about 1.2 eV off. The work and the dipole are unchecked. About a fifth of the library was added after this comparison: most of its magnets, ordered alloys and semimetals, every crystal of over 24 atoms, and those with Pr, Nd or a noble gas.", "properties": {"valence offset": {"bar": "missed, with a mean error in a change of 0.92 eV, against a bar of 0.35 and 1.76 for predicting no change", "least_change_taken_as_resolved": "0.95 eV"}, "conduction offset": {"bar": "missed, with a mean error in a change of 0.70 eV, against a bar of 0.35 and 1.42 for predicting no change", "least_change_taken_as_resolved": "0.95 eV"}}}, "known_limit": "Our DFT code often warns that a k-mesh, which is shifted off Γ, lacks the crystal's symmetry. For 107 bulk crystals with that warning, the HSE06 gaps were within 0.1 eV of VASP's. Its effect on the slabs is untested.", "warnings": ["Nothing tests how far the two crystals would react in time, or whether this interface could be grown. Other faces, endings or oxygen contents can give very different values."], "caution": "Some of these results are doubtful; see the notes after them.", "substrate": {"formula": "SrZrN2", "space_group": "R-3m", "lattice_lengths_A": [3.37, 3.37, 17.731], "face": "(10-14)", "cells_in_the_ending": 1, "outer_planes_before_relaxing": "SrZrN, N at 0.3 Å, SrZrN at 2.5 Å, N at 2.8 Å", "on_the_relaxed_bare_face": "each element's outermost atom lies at a depth of 0.0 Å for Sr, 0.2 Å for N and 0.4 Å for Zr", "hse06_gap_eV": 1.15, "r2scan_rvv10_gap_without_spin_orbit_coupling_eV": 0.6, "spin_orbit_coupling_included": true, "bare_ionisation_energy_eV": 3.5, "bare_electron_affinity_eV": 2.35}, "film": {"formula": "BaTiO3", "space_group": "P4mm", "lattice_lengths_A": [3.976, 3.976, 4.038], "face": "(110)", "cells_in_the_ending": 1, "outer_planes_before_relaxing": "O, BaTiO at 1.4 Å, O₂ at 2.8 Å (the cut goes through a plane of O₂, and leaves it partly filled, with O)", "on_the_relaxed_bare_face": "each element's outermost atom lies at a depth of 0.0 Å for O, 1.0 Å for Ba and 1.2 Å for Ti", "note": "The lattice lengths are the unstrained crystal's, and the bare levels the strained film's.", "hse06_gap_eV": 3.28, "r2scan_rvv10_gap_without_spin_orbit_coupling_eV": 2.21, "spin_orbit_coupling_included": true, "bare_ionisation_energy_eV": 6.88, "bare_electron_affinity_eV": 3.59}, "fit": "3 cells of BaTiO₃(110) on 3 of SrZrN₂(10-14), with [1-11] along [20-2-1], in 71.5 Å² and 225 atoms; the film is strained by +3.3% and +1.7% in the plane and −0.2% along its normal", "values": {"valence_offset_eV": -2.6, "conduction_offset_eV": -0.46, "work_of_separation_J_per_m2": 1.39, "shortest_distance_across_A": 1.83, "interface_dipole_eV": 0.77, "alignment": "staggered (type II), with the lower conduction edge in BaTiO₃ and the higher valence edge in SrZrN₂"}, "standard_errors": {"valence_offset_eV": 0.2, "conduction_offset_eV": 0.2, "interface_dipole_eV": 0.2}, "definitions": {"valence_offset_eV": "The film's valence edge less the substrate's.", "conduction_offset_eV": "The film's conduction edge less the substrate's.", "work_of_separation_J_per_m2": "The energy to part the interface into two relaxed slabs, with the film still strained.", "shortest_distance_across_A": "The shortest distance between an atom of the substrate and one of the film.", "interface_dipole_eV": "How far joining raises the film's levels against the substrate's, from where a common vacuum level puts them.", "standard_errors": "Rough allowances for tied endings, a field in a slab, charge in r²SCAN's bands or a semimetal's gap on the k-mesh. They aren't statistical, and leave out the method's own error."}, "search": ["the learned potential PET-MAD, with D3's dispersion, relaxed 32 placings, and has a work of separation of 1.48 J/m² for this one", "SrZrN₂ ends, before relaxing and in one cell of its face, in SrZrN, N at 0.3 Å, SrZrN at 2.5 Å, N at 2.8 Å", "BaTiO₃ ends, before relaxing and in one cell of its face, in O, BaTiO at 1.4 Å, O₂ at 2.8 Å (the cut goes through a plane of O₂, and leaves it partly filled, with O)"], "other_endings": [], "bonding": "shortest distance across 1.83 Å (Ti–N, the film's atom first); contacts within 1.17 times their covalent radii and 0.7 Å of both atoms' shortest: Ti–N 1.4 per nm² at 1.83 Å, O–Zr 1.4 per nm² at 2.28 Å, O–Sr 7.0 per nm² at 2.54–2.71 Å, Ba–Zr 1.4 per nm² at 3.97 Å", "structure": {"cell_A": [[0.0, 7.076, 0.0], [-10.109, 0.0, 0.0], [0.0, 0.0, 57.6]], "symbols": "N Sr Zr N N Sr Zr N N Sr Zr N N Sr Zr N N Sr Zr N N Sr Zr N N Sr Zr N N Sr Zr N N Sr Zr N N Sr Zr N N Sr Zr N N Sr Zr N N Sr Zr N N Sr Zr N N Sr Zr N N Sr Zr N N Sr Zr N N Sr Zr N N Sr Zr N N Sr Zr N N Sr Zr N N Sr Zr N N Sr Zr N N Sr Zr N N Sr Zr N N Sr Zr N N Sr Zr N N Sr Zr N N Sr Zr N N Sr Zr N O Ba Ti O O O Ba Ti O O O Ba Ti O O O Ba Ti O O O Ba Ti O O O Ba Ti O O O Ba Ti O O O Ba Ti O O O Ba Ti O O O Ba Ti O O O Ba Ti O O O Ba Ti O O O Ba Ti O O O Ba Ti O O O Ba Ti O O O Ba Ti O O O Ba Ti O O O Ba Ti O O O Ba Ti O O O Ba Ti O O O Ba Ti O O", "substrate_atoms": 120, "positions_from_the_learned_potential_A": [[-3.38, 1.75, 7.18], [-5.05, 6.74, 6.96], [-5.05, 3.19, 7.39], [-3.38, 4.77, 7.4], [-5.06, 3.31, 9.47], [-3.37, 1.27, 9.63], [-3.37, 4.92, 9.59], [-5.06, 6.38, 9.75], [-3.37, 4.93, 11.88], [-5.05, 2.92, 12.04], [-5.05, 6.46, 12.04], [-3.37, 0.91, 12.21], [-5.05, 6.54, 14.32], [-3.37, 4.52, 14.48], [-3.37, 0.99, 14.48], [-5.05, 2.51, 14.64], [-3.37, 1.07, 16.76], [-5.05, 6.13, 16.92], [-5.05, 2.59, 16.92], [-3.37, 4.11, 17.08], [-5.05, 2.67, 19.19], [-3.37, 0.66, 19.36], [-3.37, 4.2, 19.36], [-5.05, 5.72, 19.52], [-3.37, 4.28, 21.63], [-5.05, 2.26, 21.79], [-5.05, 5.8, 21.79], [-3.37, 0.25, 21.96], [-5.05, 5.88, 24.07], [-3.37, 3.87, 24.23], [-3.37, 0.33, 24.23], [-5.05, 1.85, 24.39], [-3.39, 0.41, 26.49], [-5.03, 5.52, 26.66], [-5.03, 1.87, 26.64], [-3.36, 3.46, 26.8], [-5.08, 2.06, 28.85], [-6.72, 0.08, 29.4], [-6.73, 3.57, 28.82], [-5.08, 4.99, 29.07], [-0.01, 1.75, 7.18], [-1.68, 6.74, 6.96], [-1.68, 3.19, 7.39], [-0.01, 4.77, 7.4], [-1.69, 3.31, 9.47], [-10.11, 1.27, 9.63], [-0.0, 4.92, 9.59], [-1.69, 6.38, 9.75], [-0.0, 4.93, 11.88], [-1.68, 2.92, 12.04], [-1.68, 6.46, 12.04], [-0.0, 0.91, 12.21], [-1.68, 6.54, 14.32], [-0.0, 4.52, 14.48], [-0.0, 0.99, 14.48], [-1.68, 2.51, 14.64], [-0.0, 1.07, 16.76], [-1.68, 6.13, 16.92], [-1.68, 2.59, 16.92], [-0.0, 4.11, 17.08], [-1.68, 2.67, 19.19], [-0.0, 0.66, 19.36], [-0.0, 4.2, 19.36], [-1.68, 5.72, 19.52], [-0.0, 4.28, 21.63], [-1.68, 2.26, 21.79], [-1.68, 5.8, 21.79], [-0.0, 0.25, 21.96], [-1.68, 5.88, 24.07], [-0.0, 3.87, 24.23], [-0.0, 0.33, 24.23], [-1.68, 1.85, 24.39], [-10.1, 0.41, 26.5], [-1.69, 5.52, 26.76], [-1.73, 1.91, 26.74], [-10.08, 3.49, 26.85], [-1.74, 2.01, 28.85], [-3.51, 0.09, 29.55], [-3.51, 3.49, 29.0], [-1.57, 4.97, 29.28], [-6.75, 1.75, 7.18], [-8.42, 6.74, 6.96], [-8.42, 3.19, 7.39], [-6.75, 4.77, 7.4], [-8.43, 3.31, 9.47], [-6.74, 1.27, 9.63], [-6.74, 4.92, 9.59], [-8.43, 6.38, 9.75], [-6.74, 4.93, 11.88], [-8.42, 2.92, 12.04], [-8.42, 6.46, 12.04], [-6.74, 0.91, 12.21], [-8.42, 6.54, 14.32], [-6.74, 4.52, 14.48], [-6.74, 0.99, 14.48], [-8.42, 2.51, 14.64], [-6.74, 1.07, 16.76], [-8.42, 6.13, 16.92], [-8.42, 2.59, 16.92], [-6.74, 4.11, 17.08], [-8.42, 2.67, 19.19], [-6.74, 0.66, 19.36], [-6.74, 4.2, 19.36], [-8.42, 5.72, 19.52], [-6.74, 4.28, 21.63], [-8.42, 2.26, 21.79], [-8.42, 5.8, 21.79], [-6.74, 0.25, 21.96], [-8.42, 5.88, 24.07], [-6.74, 3.87, 24.23], [-6.74, 0.33, 24.23], [-8.42, 1.85, 24.39], [-6.73, 0.41, 26.48], [-8.43, 5.54, 26.7], [-8.44, 1.85, 26.64], [-6.73, 3.5, 26.77], [-8.37, 2.03, 28.78], [-0.07, 0.2, 29.45], [-9.95, 3.49, 28.93], [-8.41, 5.0, 29.21], [-9.88, 1.9, 50.64], [-9.09, 6.66, 49.62], [-9.29, 2.96, 49.4], [-0.51, 4.33, 49.46], [-8.08, 4.39, 48.2], [-9.85, 1.97, 47.99], [-7.44, 1.94, 46.67], [-0.82, 0.72, 46.74], [-2.24, 1.88, 46.73], [-9.84, 1.96, 45.28], [-8.16, 4.32, 45.33], [-9.14, 6.64, 43.9], [-9.25, 3.07, 43.9], [-0.54, 4.25, 43.9], [-8.16, 4.32, 42.48], [-9.84, 1.96, 42.52], [-7.46, 1.92, 41.09], [-0.82, 0.71, 41.09], [-2.22, 1.89, 41.1], [-9.84, 1.96, 39.67], [-8.16, 4.32, 39.72], [-9.14, 6.64, 38.29], [-9.25, 3.07, 38.29], [-0.54, 4.25, 38.29], [-8.18, 4.29, 36.79], [-9.81, 1.96, 36.89], [-7.42, 1.96, 35.58], [-0.79, 0.73, 35.58], [-2.21, 1.91, 35.51], [-9.79, 2.04, 34.05], [-8.13, 4.39, 33.96], [-9.25, 6.54, 32.82], [-9.09, 2.86, 32.61], [-0.29, 4.22, 32.13], [-9.69, 1.73, 31.39], [-3.14, 4.26, 50.64], [-2.35, 1.94, 49.62], [-2.55, 5.32, 49.4], [-3.88, 6.69, 49.46], [-1.34, 6.75, 48.2], [-3.11, 4.33, 47.99], [-0.7, 4.3, 46.67], [-4.19, 3.07, 46.74], [-5.61, 4.24, 46.73], [-3.1, 4.32, 45.28], [-1.42, 6.67, 45.33], [-2.4, 1.92, 43.9], [-2.51, 5.43, 43.9], [-3.91, 6.61, 43.9], [-1.42, 6.68, 42.48], [-3.1, 4.32, 42.52], [-0.72, 4.28, 41.09], [-4.19, 3.07, 41.09], [-5.59, 4.25, 41.1], [-3.1, 4.32, 39.67], [-1.42, 6.67, 39.72], [-2.4, 1.92, 38.29], [-2.51, 5.43, 38.29], [-3.91, 6.61, 38.29], [-1.44, 6.65, 36.9], [-3.16, 4.3, 36.89], [-0.77, 4.31, 35.41], [-4.09, 3.23, 35.47], [-5.66, 4.25, 35.41], [-3.25, 4.15, 34.16], [-1.28, 6.78, 34.2], [-2.23, 1.83, 32.69], [-1.75, 4.92, 31.11], [-1.85, 6.7, 31.37], [-3.22, 3.82, 31.19], [-6.51, 6.62, 50.64], [-5.72, 4.3, 49.62], [-5.92, 0.6, 49.4], [-7.25, 1.97, 49.46], [-4.71, 2.04, 48.2], [-6.48, 6.69, 47.99], [-4.07, 6.65, 46.67], [-7.56, 5.43, 46.74], [-8.98, 6.6, 46.73], [-6.47, 6.68, 45.28], [-4.79, 1.96, 45.33], [-5.77, 4.28, 43.9], [-5.88, 0.71, 43.9], [-7.28, 1.89, 43.9], [-4.79, 1.96, 42.48], [-6.47, 6.67, 42.52], [-4.09, 6.64, 41.09], [-7.56, 5.43, 41.09], [-8.96, 6.61, 41.1], [-6.47, 6.68, 39.67], [-4.79, 1.96, 39.72], [-5.77, 4.28, 38.29], [-5.88, 0.71, 38.29], [-7.28, 1.89, 38.29], [-4.83, 1.9, 36.81], [-6.47, 6.64, 36.86], [-4.02, 6.68, 35.53], [-7.52, 5.39, 35.47], [-8.93, 6.62, 35.47], [-6.53, 6.7, 33.93], [-4.71, 1.86, 33.9], [-5.42, 4.48, 32.53], [-5.9, 0.95, 32.86], [-7.22, 2.18, 32.46], [-5.19, 0.1, 31.47]], "relaxed_positions_A": [[-3.38, 1.75, 7.18], [-5.05, 6.74, 6.96], [-5.05, 3.19, 7.39], [-3.38, 4.77, 7.4], [-5.06, 3.31, 9.47], [-3.37, 1.27, 9.63], [-3.37, 4.92, 9.59], [-5.06, 6.38, 9.75], [-3.37, 4.93, 11.88], [-5.05, 2.92, 12.04], [-5.05, 6.46, 12.04], [-3.37, 0.91, 12.21], [-5.05, 6.54, 14.32], [-3.37, 4.52, 14.48], [-3.37, 0.99, 14.48], [-5.05, 2.51, 14.64], [-3.37, 1.07, 16.76], [-5.05, 6.13, 16.92], [-5.05, 2.59, 16.92], [-3.37, 4.11, 17.08], [-5.05, 2.67, 19.19], [-3.37, 0.66, 19.36], [-3.37, 4.2, 19.36], [-5.05, 5.72, 19.52], [-3.37, 4.28, 21.63], [-5.05, 2.26, 21.79], [-5.05, 5.8, 21.79], [-3.37, 0.25, 21.96], [-5.05, 5.88, 24.07], [-3.37, 3.87, 24.23], [-3.37, 0.33, 24.23], [-5.05, 1.85, 24.39], [-3.38, 0.42, 26.52], [-5.04, 5.52, 26.68], [-5.05, 1.87, 26.64], [-3.37, 3.47, 26.82], [-5.07, 2.05, 28.87], [-6.72, 0.09, 29.41], [-6.74, 3.58, 28.84], [-5.09, 4.99, 29.12], [-0.01, 1.75, 7.18], [-1.68, 6.74, 6.96], [-1.68, 3.19, 7.39], [-0.01, 4.77, 7.4], [-1.69, 3.31, 9.47], [-10.11, 1.27, 9.63], [-0.0, 4.92, 9.59], [-1.69, 6.38, 9.75], [0.0, 4.93, 11.88], [-1.68, 2.92, 12.04], [-1.68, 6.46, 12.04], [0.0, 0.91, 12.21], [-1.68, 6.54, 14.32], [0.0, 4.52, 14.48], [0.0, 0.99, 14.48], [-1.68, 2.51, 14.64], [0.0, 1.07, 16.76], [-1.68, 6.13, 16.92], [-1.68, 2.59, 16.92], [0.0, 4.11, 17.08], [-1.68, 2.67, 19.19], [0.0, 0.66, 19.36], [0.0, 4.2, 19.36], [-1.68, 5.72, 19.52], [0.0, 4.28, 21.63], [-1.68, 2.26, 21.79], [-1.68, 5.8, 21.79], [0.0, 0.25, 21.96], [-1.68, 5.88, 24.07], [0.0, 3.87, 24.23], [0.0, 0.33, 24.23], [-1.68, 1.85, 24.39], [-10.11, 0.42, 26.52], [-1.69, 5.52, 26.75], [-1.73, 1.89, 26.72], [-10.09, 3.49, 26.85], [-1.71, 2.02, 28.87], [-3.48, 0.08, 29.52], [-3.51, 3.48, 28.99], [-1.56, 4.97, 29.3], [-6.75, 1.75, 7.18], [-8.42, 6.74, 6.96], [-8.42, 3.19, 7.39], [-6.75, 4.77, 7.4], [-8.43, 3.31, 9.47], [-6.74, 1.27, 9.63], [-6.74, 4.92, 9.59], [-8.43, 6.38, 9.75], [-6.74, 4.93, 11.88], [-8.42, 2.92, 12.04], [-8.42, 6.46, 12.04], [-6.74, 0.91, 12.21], [-8.42, 6.54, 14.32], [-6.74, 4.52, 14.48], [-6.74, 0.99, 14.48], [-8.42, 2.51, 14.64], [-6.74, 1.07, 16.76], [-8.42, 6.13, 16.92], [-8.42, 2.59, 16.92], [-6.74, 4.11, 17.08], [-8.42, 2.67, 19.19], [-6.74, 0.66, 19.36], [-6.74, 4.2, 19.36], [-8.42, 5.72, 19.52], [-6.74, 4.28, 21.63], [-8.42, 2.26, 21.79], [-8.42, 5.8, 21.79], [-6.74, 0.25, 21.96], [-8.42, 5.88, 24.07], [-6.74, 3.87, 24.23], [-6.74, 0.33, 24.23], [-8.42, 1.85, 24.39], [-6.73, 0.42, 26.5], [-8.43, 5.55, 26.7], [-8.43, 1.86, 26.64], [-6.74, 3.5, 26.78], [-8.38, 2.03, 28.8], [-0.07, 0.19, 29.43], [-9.97, 3.47, 28.91], [-8.4, 5.0, 29.23], [-9.86, 1.93, 50.63], [-9.07, 6.69, 49.6], [-9.26, 2.99, 49.39], [-0.48, 4.36, 49.45], [-8.06, 4.42, 48.19], [-9.82, 2.0, 47.97], [-7.41, 1.97, 46.66], [-0.79, 0.74, 46.72], [-2.21, 1.91, 46.72], [-9.82, 1.99, 45.27], [-8.13, 4.34, 45.31], [-9.11, 6.67, 43.89], [-9.22, 3.1, 43.89], [-0.51, 4.28, 43.89], [-8.13, 4.35, 42.46], [-9.82, 1.99, 42.51], [-7.43, 1.95, 41.08], [-0.8, 0.74, 41.08], [-2.19, 1.92, 41.08], [-9.82, 1.99, 39.66], [-8.13, 4.34, 39.7], [-9.11, 6.67, 38.27], [-9.22, 3.1, 38.27], [-0.51, 4.28, 38.27], [-8.16, 4.31, 36.82], [-9.8, 1.98, 36.91], [-7.41, 1.97, 35.56], [-0.77, 0.75, 35.56], [-2.21, 1.92, 35.51], [-9.79, 2.02, 34.09], [-8.12, 4.4, 34.0], [-9.26, 6.52, 32.81], [-9.1, 2.83, 32.61], [-0.28, 4.18, 32.16], [-9.71, 1.67, 31.44], [-3.12, 4.29, 50.63], [-2.33, 1.97, 49.6], [-2.52, 5.35, 49.39], [-3.85, 6.72, 49.45], [-1.32, 6.78, 48.19], [-3.08, 4.36, 47.97], [-0.67, 4.32, 46.66], [-4.16, 3.1, 46.72], [-5.58, 4.27, 46.72], [-3.08, 4.35, 45.27], [-1.39, 6.7, 45.31], [-2.37, 1.95, 43.89], [-2.48, 5.46, 43.89], [-3.88, 6.64, 43.89], [-1.39, 6.7, 42.46], [-3.08, 4.34, 42.51], [-0.69, 4.31, 41.08], [-4.16, 3.1, 41.08], [-5.56, 4.28, 41.08], [-3.08, 4.35, 39.66], [-1.39, 6.7, 39.7], [-2.37, 1.95, 38.27], [-2.48, 5.46, 38.27], [-3.88, 6.64, 38.27], [-1.41, 6.67, 36.92], [-3.14, 4.33, 36.9], [-0.76, 4.33, 35.38], [-4.09, 3.23, 35.45], [-5.65, 4.27, 35.44], [-3.24, 4.18, 34.18], [-1.29, 6.77, 34.23], [-2.24, 1.82, 32.66], [-1.75, 4.91, 31.12], [-1.84, 6.69, 31.41], [-3.22, 3.81, 31.22], [-6.49, 6.65, 50.63], [-5.7, 4.33, 49.6], [-5.89, 0.63, 49.39], [-7.22, 2.0, 49.45], [-4.69, 2.06, 48.19], [-6.45, 6.72, 47.97], [-4.04, 6.68, 46.66], [-7.53, 5.46, 46.72], [-8.95, 6.62, 46.72], [-6.45, 6.7, 45.27], [-4.76, 1.99, 45.31], [-5.74, 4.31, 43.89], [-5.85, 0.74, 43.89], [-7.25, 1.92, 43.89], [-4.76, 1.99, 42.46], [-6.45, 6.7, 42.51], [-4.06, 6.67, 41.08], [-7.53, 5.46, 41.08], [-8.93, 6.64, 41.08], [-6.45, 6.7, 39.66], [-4.76, 1.99, 39.7], [-5.74, 4.31, 38.27], [-5.85, 0.74, 38.27], [-7.25, 1.92, 38.27], [-4.81, 1.91, 36.84], [-6.44, 6.68, 36.88], [-4.0, 6.68, 35.51], [-7.51, 5.4, 35.45], [-8.91, 6.64, 35.48], [-6.51, 6.7, 33.94], [-4.7, 1.88, 33.95], [-5.38, 4.53, 32.45], [-5.89, 0.97, 32.89], [-7.23, 2.18, 32.49], [-5.13, 0.14, 31.52]], "largest_force_eV_per_A": 0.01}, "notes_on_the_results": {"warnings": ["In the slab of BaTiO₃, the elements' potentials have shifted from the bulk's by amounts that differ by 0.61 eV, and their mean places its edges.", "BaTiO₃'s bare levels, and so the dipole, are those of its partly filled plane, and may be far from a real surface's. So may the line-up, where the crystals hardly bond.", "In r²SCAN's narrower gaps the two crystals' bands overlap, so charge that passes between them may make the offsets too small.", "The joined cell has rearranged, moving an atom of O in BaTiO₃ by 2.4 Å, and another search could end elsewhere."]}, "run_times": ["structure search with the learned potential PET-MAD and D3 (225 atoms): 422 s on 16 vCPUs (AMD EPYC).", "r²SCAN+rVV10 potentials and edges of a bulk crystal in our DFT code, 2 runs (4 to 5 atoms): 5 to 7 s each on 16 vCPUs (AMD EPYC, Intel Xeon).", "HSE06 band edges of a bulk crystal in our DFT code, 2 runs (4 to 5 atoms): 13 to 14 s each on 16 vCPUs (AMD EPYC, Intel Xeon).", "r²SCAN+rVV10 relaxation of a slab in our DFT code, 3 runs (105 to 225 atoms): 64 to 1,117 s each on 16 vCPUs (AMD EPYC, Intel Xeon).", "r²SCAN+rVV10 single point of a slab in our DFT code, 3 runs (105 to 225 atoms): 55 to 345 s each on 16 vCPUs (Intel Xeon)."]}